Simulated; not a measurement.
{"formula": "Fr2NbSCl5", "space_group": "I4mm", "property": "band gap", "method": {"name": "HSE06, without phonons or spin–orbit coupling, but for the values that name the coupling", "program": "dft", "known_error": "We have no test on such crystals, and in our tests on other compounds of early transition metals HSE06 was usually wider than the measured gap, mostly an edge of absorption, by 0.4 to 1.0 eV."}, "notes": ["The change that spin–orbit coupling makes to the gap is from HSE06 made self-consistent with it.", "Coordinates of k are in the reciprocal axes of the conventional cell.", "The remaining notes are on the crystal's structure and ground state.", "Nearly all the compounds of Fr from which the hull is built are copies of like elements' compounds, so a missing competing phase is likelier than usual."], "structure": {"cell": {"a": 7.284, "c": 10.531}, "sites": [["Fr", "4b", 0, 0.5, 0], ["Nb", "2a", 0, 0, 0.2294], ["S", "2a", 0, 0, 0.021], ["Cl", "2a", 0, 0, 0.4767], ["Cl", "8c", 0.2339, 0.2339, 0.2525]], "relaxed_in": "r²SCAN+rVV10", "starting_structure": "a guess, made by putting other elements into another crystal's structure, with its cell estimated from like compounds, by learned potentials and a fit to DFT's volumes"}, "values": {"band_gap_eV": 3.04, "gap_type": "indirect", "valence_top_at": "Γ", "conduction_bottom_at": "zone-boundary point k = (0, 0, 1)", "least_direct_gap_eV": 3.14, "least_direct_gap_at": "Γ", "band_gap_with_spin_orbit_eV": 3.0, "least_direct_gap_with_spin_orbit_eV": 3.1}, "ground_state": {"method": "r²SCAN+rVV10", "program": "dft", "energy_above_hull_meV_per_atom": 0, "band_gap_eV": 2.21, "band_gap_with_spin_orbit_eV": 2.18, "magnetic_order": "none"}, "run_times": {"this_property": ["HSE06 single point with band energies (9 atoms, 75 k-points, bands at 5 k-points): 16 s on 16 vCPUs (AMD EPYC).", "HSE06 single point (9 atoms, 16 k-points): 5 s on 16 vCPUs (AMD EPYC).", "HSE06+SOC single point (9 atoms, 16 k-points): 82 s on 32 vCPUs (Intel Xeon).", "Together these used 49 vCPU-minutes."]}}